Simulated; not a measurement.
{"formula": "YBe3P3", "space_group": "R-3", "property": "band gap", "method": {"name": "HSE06, without phonons or spin–orbit coupling, but for the values that name the coupling", "program": "dft", "known_error": "In our tests on 27 semiconductors to which it gave under 1 eV, HSE06 missed the measured gap by 0.2 eV on average."}, "notes": ["Coordinates of k are in the reciprocal axes of the conventional cell."], "caution": "The crystal's structure or ground state is in some doubt; see the notes after the results.", "structure": {"cell": {"a": 6.394, "c": 19.308}, "sites": [["Y", "6c", 0, 0, 0.1663], ["Be", "18f", 0.0018, 0.3361, 0.7084], ["P", "18f", 0.0008, 0.6692, 0.4075]], "relaxed_in": "r²SCAN", "starting_structure": "a guess, made by putting other elements into another crystal's structure, and relaxing or resizing it with learned potentials"}, "values": {"band_gap_eV": 0.88, "gap_type": "indirect", "valence_top_at": "Γ", "conduction_bottom_at": "zone-boundary point k = (0.5, 0, 0.5)", "least_direct_gap_eV": 1.61, "least_direct_gap_at": "Γ", "band_gap_with_spin_orbit_eV": 0.86}, "ground_state": {"method": "r²SCAN", "program": "dft", "energy_above_hull_meV_per_atom": 0, "band_gap_eV": 0.56, "magnetic_order": "none"}, "notes_on_the_results": {"notes": ["The gap with spin–orbit coupling is HSE06's, less the 0.02 eV that the coupling takes from the gap in r²SCAN on this structure.", "The remaining notes are on the crystal's structure and ground state.", "Learned potentials relaxed some other structures of this formula and put them higher, and DFT didn't calculate them, so one may still be lower."]}, "run_times": {"this_property": ["HSE06 single point with band energies (14 atoms, 81 k-points, bands at 4 k-points): 20 s on 16 vCPUs (Intel Xeon).", "r²SCAN+SOC single point with band energies (14 atoms, 81 k-points, with a search for the band edges over many further k-points): 11 s on 16 vCPUs (Intel Xeon).", "Together these used 8.3 vCPU-minutes.", "Of these, the runs added for a study of the band edges with spin–orbit coupling (methods run: r²SCAN+SOC) used 2.9 vCPU-minutes.", "A calculation may also rest on runs that weren't added for it."]}}